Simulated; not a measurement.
{"series": "Ordered monolayers: R = dodecyl; R–SO₃H → RSO₃* + H*", "what_changes": "the face", "about": "These values are gathered from the members' own records, and the series may have further members that aren't given here. A pair of members is compared in the methods that have both. The methods disagree on it if two put it in opposite orders, each by more than any stated margin, and it's otherwise too close to tell if one is within that margin. Signs are counted likewise. A percentage is null where the mean size is within the margin. Agreement between methods doesn't show that they're right.", "quantities": [{"quantity": "the energy of the equation, per molecule, in eV", "members": [{"member": "bare AlN(10-10)", "note": "At 4.32 molecules per nm².", "rev-vdW-DF2": -5.23, "r²SCAN+rVV10": -5.55, "optB88-vdW": -5.82, "BEEF-vdW": -4.84}, {"member": "bare Cu₂O(111)", "note": "At 3.23 molecules per nm². One of the face's Cu has moved by 1.5 Å under the layer, and the values include that change of the face.", "rev-vdW-DF2": -2.91, "r²SCAN+rVV10": -3.09, "optB88-vdW": -3.43, "BEEF-vdW": -2.7}, {"member": "bare GaN(10-10)", "note": "At 4.06 molecules per nm².", "rev-vdW-DF2": -4.35, "r²SCAN+rVV10": -4.7, "optB88-vdW": -4.94, "BEEF-vdW": -3.86}, {"member": "bare MgO(100)", "note": "At 4.55 molecules per nm².", "rev-vdW-DF2": -2.89, "r²SCAN+rVV10": -3.21, "optB88-vdW": -3.49, "BEEF-vdW": -2.35}, {"member": "bare RuO₂(110)", "note": "At 3.40 molecules per nm². A run with spin in rev-vdW-DF2, on the relaxations' k-points, kept 1.8 μB a cell, which the values leave out.", "rev-vdW-DF2": -3.43, "r²SCAN+rVV10": -3.73, "optB88-vdW": -4.0, "BEEF-vdW": -2.77}, {"member": "bare anatase TiO₂(101)", "note": "At 5.17 molecules per nm².", "rev-vdW-DF2": -2.37, "r²SCAN+rVV10": -2.58, "optB88-vdW": -2.94, "BEEF-vdW": -1.67}, {"member": "bare hexagonal La₂O₃(0001)", "note": "At 3.74 molecules per nm². One of the face's O has moved by 2.4 Å under the layer, and the values include that change of the face.", "rev-vdW-DF2": -3.71, "r²SCAN+rVV10": -3.98, "optB88-vdW": -4.26, "BEEF-vdW": -3.34}, {"member": "bare monoclinic HfO₂(-111)", "note": "At 4.58 molecules per nm².", "rev-vdW-DF2": -3.19, "r²SCAN+rVV10": -3.52, "optB88-vdW": -3.73, "BEEF-vdW": -2.39}, {"member": "bare monoclinic HfO₂(001)", "note": "At 3.79 molecules per nm².", "rev-vdW-DF2": -3.72, "r²SCAN+rVV10": -4.05, "optB88-vdW": -4.31, "BEEF-vdW": -2.92}, {"member": "bare monoclinic WO₃(001)", "note": "At 3.69 molecules per nm². Protons moved as it relaxed. In each cell the molecules have given 1 to the face, where by the equation they give 2. The values are of the relaxed structure.", "rev-vdW-DF2": -2.22, "r²SCAN+rVV10": -2.38, "optB88-vdW": -2.79, "BEEF-vdW": -1.5}, {"member": "bare monoclinic ZrO₂(-111)", "note": "At 4.51 molecules per nm².", "rev-vdW-DF2": -3.1, "r²SCAN+rVV10": -3.42, "optB88-vdW": -3.65, "BEEF-vdW": -2.34}, {"member": "bare monoclinic ZrO₂(001)", "note": "At 3.73 molecules per nm².", "rev-vdW-DF2": -3.61, "r²SCAN+rVV10": -3.91, "optB88-vdW": -4.21, "BEEF-vdW": -2.84}, {"member": "bare rutile GeO₂(110)", "note": "At 3.74 molecules per nm².", "rev-vdW-DF2": -2.88, "r²SCAN+rVV10": -3.28, "optB88-vdW": -3.44, "BEEF-vdW": -2.17}, {"member": "bare rutile SnO₂(110)", "note": "At 3.11 molecules per nm².", "rev-vdW-DF2": -3.55, "r²SCAN+rVV10": -3.96, "optB88-vdW": -4.1, "BEEF-vdW": -3.06}, {"member": "bare rutile TiO₂(110)", "note": "At 3.49 molecules per nm².", "rev-vdW-DF2": -2.84, "r²SCAN+rVV10": -3.11, "optB88-vdW": -3.41, "BEEF-vdW": -2.16}, {"member": "bare tetragonal SrTiO₃(001), SrO-ended", "note": "At 4.95 molecules per nm². This slab is thin: with four more planes, one layer's change of work function grew by 0.29 eV (12%), and the energy moved by at most 0.05 eV (4%). ", "rev-vdW-DF2": -3.4, "r²SCAN+rVV10": -3.67, "optB88-vdW": -4.0, "BEEF-vdW": -2.95}, {"member": "bare tetragonal SrTiO₃(001), TiO₂-ended", "note": "At 4.95 molecules per nm².", "rev-vdW-DF2": -2.98, "r²SCAN+rVV10": -3.28, "optB88-vdW": -3.56, "BEEF-vdW": -2.34}, {"member": "bare α-Al₂O₃(0001)", "note": "At 5.11 molecules per nm².", "rev-vdW-DF2": -3.26, "r²SCAN+rVV10": -3.52, "optB88-vdW": -3.88, "BEEF-vdW": -2.49}, {"member": "bare α-Al₂O₃(1-102)", "note": "At 4.11 molecules per nm².", "rev-vdW-DF2": -4.3, "r²SCAN+rVV10": -4.64, "optB88-vdW": -4.88, "BEEF-vdW": -3.76}, {"member": "bare β-Ga₂O₃(010)", "note": "At 4.37 molecules per nm². The values are for the face as it was prepared, unless a doubt says otherwise. ", "rev-vdW-DF2": -3.59, "r²SCAN+rVV10": -3.95, "optB88-vdW": -4.16, "BEEF-vdW": -3.03}, {"member": "bare β-Ga₂O₃(010), rebuilt into ridges", "note": "At 4.37 molecules per nm². One of the face's Ga has moved by 0.8 Å under the layer, and the values include that change of the face.", "rev-vdW-DF2": -3.12, "r²SCAN+rVV10": -3.43, "optB88-vdW": -3.66, "BEEF-vdW": -2.71}], "agreement": {"margin": 0.1, "r²SCAN+rVV10 against rev-vdW-DF2": {"on_each_member's_sign": {"agree": 21, "disagree": 0}, "on_each_pair's_order": {"agree": 184, "disagree": 0, "too_close_to_tell": 26}, "mean_difference": -0.3, "mean_absolute_difference_as_percent_of_the_mean_size": 8.9, "mean_absolute_difference_in_changes_between_members_as_percent_of_their_mean_size": 9.4}, "optB88-vdW against rev-vdW-DF2": {"on_each_member's_sign": {"agree": 21, "disagree": 0}, "on_each_pair's_order": {"agree": 184, "disagree": 0, "too_close_to_tell": 26}, "mean_difference": -0.572, "mean_absolute_difference_as_percent_of_the_mean_size": 17.0, "mean_absolute_difference_in_changes_between_members_as_percent_of_their_mean_size": 3.8}, "BEEF-vdW against rev-vdW-DF2": {"on_each_member's_sign": {"agree": 21, "disagree": 0}, "on_each_pair's_order": {"agree": 172, "disagree": 7, "too_close_to_tell": 31}, "mean_difference": 0.593, "mean_absolute_difference_as_percent_of_the_mean_size": 17.6, "mean_absolute_difference_in_changes_between_members_as_percent_of_their_mean_size": 25.6}}}, {"quantity": "the change of work function, in eV"}]}